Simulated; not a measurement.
{"property": "how strain changes a point defect's energies", "host": "bixbyite In2O3", "formula": "In2O3", "defect": "Hf on a site of In paired with an interstitial O", "symbol": "Hf_In–O_i", "method": "Plane-wave PAW DFT, in a supercell of 160 sites with one k-point away from Γ, Gaussian smearing of 0.01 eV and no symmetry, at 0 K and without vibrations, dispersion or spin–orbit coupling. Each charge starts from its own lowest site, structure and spin, which a search of many sites, rebonded shapes and random moves had found in r²SCAN and HSE06, without strain and with an older build. HSE06 relaxed the atoms to 0.005 eV/Å without strain, and to 0.01 at each strain of the series. DD-r²SCAN and r²SCAN each moved the atoms again, without strain. Each method has its own lattice and elastic constants, and its cutoff's middle is 510 eV in HSE06, 570 eV in DD-r²SCAN and 570 eV in r²SCAN. DD-r²SCAN is a dielectric-dependent global hybrid on r²SCAN, whose 23.2% of exact exchange is the inverse of r²SCAN's optical permittivity. Each relaxed cell was searched for lower electronic states, with an open shell's net spin held. A strained one starts from the unstrained structure and magnetic order, so another form may come lower under strain. Dipoles come from the stress less the perfect supercell's, averaged over the defect's own symmetry. Charged formation energies have Kumagai and Oba's correction, with r²SCAN's static permittivity and its slope in the strain. Their dipoles take the band edge's own slope, in place of the program's estimated offset.", "known_error": "Against measurements, and as a share of their mean size, HSE06 missed the volumes of 12 dopants in Si, Ge, GaAs and diamond by 20% on average, the pressure shifts of 16 levels in Si, Ge, GaAs and InP by 19%, and the traceless dipoles of 6 defects in Si and diamond by 26%, with every clear sign right. Most of those levels' shifts are largely the band's own. No other host was checked, and so no oxide or nitride.", "definitions": "Strain and stress are positive in tension. The conventional cell's a lies along x and its b in the plane of x and y, and tensors are listed as xx, yy, zz, yz, xz and xy. The elastic dipole is minus the formation energy's slope in the strain, with the atoms' chemical potentials fixed. The relaxation volume is that energy's slope in the pressure, where 1 Å³ is 6.24 meV/GPa. It's the crystal's change of volume at a fixed number of sites. An atom's listed neighbours are only its nearest, and may leave out bonds that are over about a tenth longer. A charged defect's values depend on where its electrons go, and have the Fermi level tied to the valence band's top unless they name the conduction band. Where a strain splits either edge, dipoles and slopes take its mean, while the series takes the highest valence state and the lowest conduction one. Under biaxial strain the crystal is a film on the named plane with a free face, and under uniaxial stress a bar along the named direction with free sides, both by linear elasticity. Slopes are for the printed orientation under each equivalent plane or direction. The series takes at each sign the one that lowers the energy most, as if the defect could turn. Each charge is oriented and turned by itself, so the difference of two charges' printed slopes needn't be a level's. The values hold only for the printed form and its copies under the host's symmetry. Any form on an unlike site or along an unlike bond wasn't strained, though it can lie close in energy and have slopes of the other sign.", "notes": ["At the charge +2: In the search this pair lay above its separated parts at every Fermi level, so it isn't bound, and would last only while they can't move.", "All the methods share a supercell and k-point that needn't have the host's symmetry. Where an unpaired electron has nearly equal orbitals to choose from, that can pick one or turn the dipole."], "host_crystal": {"space_group": "Ia-3", "a_b_c_Å": {"HSE06": [10.139, 10.139, 10.139], "DD-r²SCAN": [10.079, 10.079, 10.079], "r²SCAN": [10.157, 10.157, 10.157]}, "volume_per_atom_Å3": {"HSE06": 13.03, "DD-r²SCAN": 12.8, "r²SCAN": 13.1}, "bulk_modulus_GPa": {"HSE06": 171, "DD-r²SCAN": 186, "r²SCAN": 169}, "elastic_constants_in_HSE06_GPa": {"C11": 260, "C12": 127, "C44": 67}, "band_gap_eV": {"HSE06": 2.64, "DD-r²SCAN": 3.67, "r²SCAN": 1.67}, "gap_under_pressure_meV_per_GPa": {"HSE06": 37.1, "DD-r²SCAN": 35.6, "r²SCAN": 33.7}, "dipole_to_add_per_unit_charge_for_the_conduction_band_in_HSE06_eV": [6.3, 6.3, 6.3, 0.0, 0.0, 0.0]}, "states": [{"charge": 2, "net_spin_μB": 1, "structure_in_HSE06": {"point_group_within_0.04_Å": "1", "in_words": "One Hf has 7 O at 2.03 to 2.21 Å, and lies 0.26 Å from a site of In, which in the perfect crystal has 6 neighbours at a mean 2.19 Å. One O lies between the sites, with 1 O at 1.30 Å, 1 Hf at 2.21 Å and 1 In at 2.23 Å. One O has 1 O at 1.30 Å, 1 Hf at 2.18 Å and 1 In at 2.24 Å, and lies 0.60 Å from a site of O, which in the perfect crystal has 4 neighbours at a mean 2.18 Å. The host's other largest moves are In by 0.36 Å. The largest moments, in μB, are 0.50 on O and 0.39 on O.", "nearest_atoms_Å": ["O -0.60 0.22 -0.72", "O -0.52 -0.78 0.12", "Hf 1.12 0.56 0.61", "O 2.22 1.63 1.94", "O -0.49 1.52 1.45", "O 1.73 1.99 -0.77", "O 1.71 -1.06 1.81", "O 2.00 -0.73 -0.90", "In -2.19 0.18 -2.29", "In -2.13 -2.29 0.49"]}, "Bader_charges_and_volumes_in_HSE06": "Hf +2.72 e and 9.8 Å³; O -0.36 e and 10.2 Å³; O -0.44 e and 10.1 Å³; the perfect host's In +1.97 e and 12.1 Å³; the perfect host's O -1.32 e and 13.6 Å³", "elastic_dipole_eV": {"HSE06": [12.2, 9.9, 9.6, 0.5, 2.0, 2.0], "DD-r²SCAN": [12.8, 10.4, 10.1, 0.6, 2.2, 2.2], "r²SCAN": [11.2, 9.0, 7.9, 0.3, 1.9, 1.8]}, "relaxation_volume_Å3": {"HSE06": 9.9, "DD-r²SCAN": 9.5, "r²SCAN": 8.9}, "relaxation_volume_with_the_Fermi_level_at_the_conduction_band_Å3": {"HSE06": 21.8, "DD-r²SCAN": 20.9, "r²SCAN": 19.7}, "slopes_of_the_formation_energy": {"meV_per_%_of_biaxial_strain": {"(0 0 1)": {"HSE06": -127, "DD-r²SCAN": -130, "r²SCAN": -123}, "(0 1 0)": {"HSE06": -122, "DD-r²SCAN": -123, "r²SCAN": -102}, "(1 0 0)": {"HSE06": -75, "DD-r²SCAN": -76, "r²SCAN": -56}}, "meV_per_%_of_strain_under_uniaxial_stress": {"[1 1 0]": {"HSE06": -70, "DD-r²SCAN": -73, "r²SCAN": -66}, "[1 -1 0]": {"HSE06": -16, "DD-r²SCAN": -16, "r²SCAN": -18}, "[1 0 -1]": {"HSE06": -15, "DD-r²SCAN": -14, "r²SCAN": -9}, "[1 0 1]": {"HSE06": -68, "DD-r²SCAN": -71, "r²SCAN": -60}, "[0 1 -1]": {"HSE06": -19, "DD-r²SCAN": -19, "r²SCAN": -16}, "[0 1 1]": {"HSE06": -32, "DD-r²SCAN": -34, "r²SCAN": -23}}}}, {"charge": 1, "net_spin_μB": 0, "structure_in_HSE06": {"point_group_within_0.1_Å": "1", "in_words": "One Hf has 7 O at 2.08 to 2.19 Å, and lies 0.15 Å from a site of In, which in the perfect crystal has 6 neighbours at a mean 2.19 Å. One O lies between the sites, with 1 O at 1.44 Å, 1 Hf at 2.08 Å and 1 In at 2.13 Å. The host's other largest moves are O by 0.53 Å.", "nearest_atoms_Å": ["O -0.77 -0.12 -0.68", "Hf 0.77 0.12 0.69", "O -0.66 -1.33 0.09", "O -0.79 1.11 1.64", "O 1.91 1.23 2.06", "O 1.46 1.61 -0.63", "In -2.38 -0.22 -2.07", "O 1.44 -1.46 1.96", "O 1.86 -1.12 -0.75"]}, "Bader_charges_and_volumes_in_HSE06": "Hf +2.74 e and 9.8 Å³; O -0.70 e and 10.9 Å³", "elastic_dipole_eV": {"HSE06": [8.5, 6.1, 6.7, 0.1, 1.6, 1.7], "DD-r²SCAN": [9.1, 6.5, 7.2, 0.2, 1.9, 1.8], "r²SCAN": [8.3, 5.7, 6.4, 0.4, 1.7, 1.8]}, "relaxation_volume_Å3": {"HSE06": 6.7, "DD-r²SCAN": 6.6, "r²SCAN": 6.4}, "relaxation_volume_with_the_Fermi_level_at_the_conduction_band_Å3": {"HSE06": 12.6, "DD-r²SCAN": 12.3, "r²SCAN": 11.8}, "slopes_of_the_formation_energy": {"meV_per_%_of_biaxial_strain": {"(0 0 1)": {"HSE06": -81, "DD-r²SCAN": -83, "r²SCAN": -77}, "(0 1 0)": {"HSE06": -92, "DD-r²SCAN": -98, "r²SCAN": -90}, "(1 0 0)": {"HSE06": -45, "DD-r²SCAN": -46, "r²SCAN": -37}}, "meV_per_%_of_strain_under_uniaxial_stress": {"[1 1 0]": {"HSE06": -50, "DD-r²SCAN": -53, "r²SCAN": -50}, "[1 -1 0]": {"HSE06": -5, "DD-r²SCAN": -5, "r²SCAN": -3}, "[1 0 -1]": {"HSE06": -9, "DD-r²SCAN": -8, "r²SCAN": -8}, "[1 0 1]": {"HSE06": -53, "DD-r²SCAN": -59, "r²SCAN": -54}, "[0 1 -1]": {"HSE06": -13, "DD-r²SCAN": -13, "r²SCAN": -8}, "[0 1 1]": {"HSE06": -17, "DD-r²SCAN": -18, "r²SCAN": -17}}}}, {"charge": -1, "net_spin_μB": 0, "structure_in_HSE06": {"point_group_within_0.1_Å": "1", "in_words": "One Hf has 7 O at 2.02 to 2.35 Å, and lies 0.22 Å from a site of In, which in the perfect crystal has 6 neighbours at a mean 2.19 Å. One O lies between the sites, with 1 Hf at 2.02 Å, 2 In at 2.13 to 2.18 Å and 1 In at 2.37 Å. The host's other largest moves are O by 0.44 Å.", "nearest_atoms_Å": ["O -0.65 0.42 -0.65", "Hf 0.65 -0.42 0.65", "O -0.63 -1.96 0.13", "O -0.75 0.48 1.93", "In -2.07 -0.80 -1.68", "O 1.72 1.08 -0.50", "In 0.29 1.85 -2.00", "O 1.95 -1.67 -0.60", "O 1.92 0.63 2.16", "O 1.48 -2.06 2.12", "In -2.02 1.85 0.67"]}, "Bader_charges_and_volumes_in_HSE06": "Hf +2.76 e and 9.9 Å³; O -1.32 e and 11.4 Å³", "elastic_dipole_eV": {"HSE06": [7.1, 6.7, 7.3, -2.2, 1.8, 1.5], "DD-r²SCAN": [7.5, 7.1, 7.7, -2.2, 1.8, 1.7], "r²SCAN": [6.4, 5.9, 6.5, -2.0, 1.6, 1.5]}, "relaxation_volume_Å3": {"HSE06": 6.6, "DD-r²SCAN": 6.4, "r²SCAN": 6.0}, "relaxation_volume_with_the_Fermi_level_at_the_conduction_band_Å3": {"HSE06": 0.6, "DD-r²SCAN": 0.7, "r²SCAN": 0.6}, "slopes_of_the_formation_energy": {"meV_per_%_of_biaxial_strain": {"(0 0 1)": {"HSE06": -66, "DD-r²SCAN": -69, "r²SCAN": -58}, "(0 1 0)": {"HSE06": -79, "DD-r²SCAN": -80, "r²SCAN": -70}, "(1 0 0)": {"HSE06": -70, "DD-r²SCAN": -72, "r²SCAN": -61}}, "meV_per_%_of_strain_under_uniaxial_stress": {"[1 1 0]": {"HSE06": -42, "DD-r²SCAN": -46, "r²SCAN": -40}, "[1 -1 0], [1 0 -1]": {"HSE06": -2, "DD-r²SCAN": -2, "r²SCAN": -1}, "[1 0 1]": {"HSE06": -51, "DD-r²SCAN": -52, "r²SCAN": -45}, "[0 1 -1]": {"HSE06": -52, "DD-r²SCAN": -54, "r²SCAN": -47}, "[0 1 1]": {"HSE06": 5, "DD-r²SCAN": 4, "r²SCAN": 6}}}}], "levels": [{"transition": "(+2/+1)", "notes": ["In r²SCAN it lies outside the gap."], "above_the_valence_band_eV": {"HSE06": 0.28, "DD-r²SCAN": 0.65, "r²SCAN": -0.33}, "growth_of_its_distance_from_the_valence_band_meV_per_GPa": {"HSE06": -20, "DD-r²SCAN": -19, "r²SCAN": -15}, "growth_of_its_distance_from_the_conduction_band_meV_per_GPa": {"HSE06": 57, "DD-r²SCAN": 54, "r²SCAN": 49}}, {"transition": "(+1/-1)", "above_the_valence_band_eV": {"HSE06": 2.07, "DD-r²SCAN": 2.48, "r²SCAN": 1.26}, "growth_of_its_distance_from_the_valence_band_meV_per_GPa": {"HSE06": 0, "DD-r²SCAN": 0, "r²SCAN": -2}, "growth_of_its_distance_from_the_conduction_band_meV_per_GPa": {"HSE06": 37, "DD-r²SCAN": 36, "r²SCAN": 35}}], "agreement_of_the_methods": "Each of the defect's volumes and slopes has 3 methods. Of the 32 that aren't close to zero, they agree on every sign, and their range is a median 12% of the largest size. They agree on the order of the charges' volumes.", "series_in_HSE06": {"hydrostatic_pressure": {"volume_change_%": [-1.5, 0.0, 1.5], "pressure_GPa": [2.66, 0.0, -2.47], "band_gap_eV": [2.734, 2.637, 2.543], "charge_+2": {"change_in_formation_energy_meV": [159, 0, -155], "the_same_at_the_conduction_band_meV": [352, 0, -344], "mean_distance_from_Hf_to_its_7_nearest_O_Å": [2.11, 2.117, 2.124], "mean_distance_from_O_to_its_1_nearest_O_Å": [1.304, 1.304, 1.304]}, "charge_+1": {"change_in_formation_energy_meV": [109, 0, -103], "the_same_at_the_conduction_band_meV": [206, 0, -198], "mean_distance_from_Hf_to_its_7_nearest_O_Å": [2.108, 2.115, 2.123], "mean_distance_from_O_to_its_1_nearest_O_Å": [1.442, 1.443, 1.444]}, "charge_-1": {"change_in_formation_energy_meV": [107, 0, -104], "mean_distance_from_Hf_to_its_6_nearest_O_Å": [2.125, 2.131, 2.137], "mean_distance_from_O_to_its_1_nearest_Hf_Å": [2.022, 2.024, 2.024]}, "(+2/+1)_above_the_valence_band_eV": [0.232, 0.282, 0.334], "(+1/-1)_above_the_valence_band_eV": [2.073, 2.074, 2.074]}, "biaxial_strain_on_(0 0 1)_unless_another_is_named": {"strain_%": [-2.0, -1.0, 0.0, 1.0, 2.0], "stress_GPa": [-5.54, -2.7, 0.0, 2.56, 4.99], "volume_change_per_unit_strain": 1.02, "band_gap_eV": [2.72, 2.685, 2.637, 2.558, 2.467], "rise_of_the_valence_top_beyond_its_mean_slope_meV": [38, 15, 0, 13, 33], "charge_+2": {"plane": ["(1 0 0)", "(1 0 0)", null, "(0 0 1)", "(0 0 1)"], "change_in_formation_energy_meV": [215, 103, 0, -103, -193], "the_same_at_the_conduction_band_meV": [380, 198, 0, -262, -534], "mean_distance_from_Hf_to_its_7_nearest_O_Å": [2.108, 2.112, 2.117, 2.122, 2.127], "mean_distance_from_O_to_its_1_nearest_O_Å": [1.306, 1.305, 1.304, 1.305, 1.306]}, "charge_+1": {"plane": ["(1 0 0)", "(1 0 0)", null, "(0 1 0)", "(0 1 0)"], "change_in_formation_energy_meV": [131, 61, 0, -76, -141], "the_same_at_the_conduction_band_meV": [214, 109, 0, -156, -312], "mean_distance_from_Hf_to_its_7_nearest_O_Å": [2.105, 2.11, 2.115, 2.12, 2.126], "mean_distance_from_O_to_its_1_nearest_O_Å": [1.445, 1.444, 1.443, 1.446, 1.448]}, "charge_-1": {"plane": ["(0 0 1)", "(0 0 1)", null, "(0 1 0)", "(0 1 0)"], "change_in_formation_energy_meV": [132, 61, 0, -84, -163], "mean_distance_from_Hf_to_its_6_nearest_O_Å": [2.122, 2.126, 2.131, 2.134, 2.137], "mean_distance_from_O_to_its_1_nearest_Hf_Å": [2.025, 2.024, 2.024, 2.028, 2.024]}, "(+2/+1)_above_the_valence_band_eV": [0.198, 0.24, 0.282, 0.308, 0.334], "(+1/-1)_above_the_valence_band_eV": [2.075, 2.074, 2.074, 2.07, 2.063]}, "uniaxial_stress_along_[1 1 0]_unless_another_is_named": {"strain_%": [-1.0, 0.0, 1.0], "stress_GPa": [-1.81, 0.0, 1.74], "volume_change_per_unit_strain": 0.35, "band_gap_eV": [2.654, 2.637, 2.612], "rise_of_the_valence_top_beyond_its_mean_slope_meV": [5, 0, 3], "charge_+2": {"direction": ["[1 0 -1]", null, "[1 1 0]"], "change_in_formation_energy_meV": [24, 0, -62], "the_same_at_the_conduction_band_meV": [57, 0, -113], "mean_distance_from_Hf_to_its_7_nearest_O_Å": [2.116, 2.117, 2.119], "mean_distance_from_O_to_its_1_nearest_O_Å": [1.304, 1.304, 1.304]}, "charge_+1": {"direction": ["[1 -1 0]", null, "[1 0 1]"], "change_in_formation_energy_meV": [11, 0, -47], "the_same_at_the_conduction_band_meV": [28, 0, -72], "mean_distance_from_Hf_to_its_7_nearest_O_Å": [2.114, 2.115, 2.117], "mean_distance_from_O_to_its_1_nearest_O_Å": [1.444, 1.443, 1.445]}, "charge_-1": {"direction": ["[0 1 1]", null, "[0 1 -1]"], "change_in_formation_energy_meV": [-10, 0, -55], "mean_distance_from_Hf_to_its_6_nearest_O_Å": [2.127, 2.131, 2.13], "mean_distance_from_O_to_its_1_nearest_Hf_Å": [2.026, 2.024, 2.025]}, "(+2/+1)_above_the_valence_band_eV": [0.269, 0.282, 0.298], "(+1/-1)_above_the_valence_band_eV": [2.064, 2.074, 2.07]}}, "run_times": ["HSE06 relaxation and search for lower states of the perfect supercell, in the DFT code (160 atoms): 33 s on one H200.", "HSE06 relaxation and search for lower states, in the DFT code, 3 runs (161 atoms): 34 to 43 s each on one H100.", "HSE06 relaxations and searches for lower states under strain of the perfect supercell, in the DFT code (160 atoms): 53 s on one H100.", "HSE06 relaxations and searches for lower states under strain of the perfect supercell, in the DFT code, 9 runs (160 atoms): 51 to 116 s each on one H200.", "HSE06 relaxations and searches for lower states under strain, in the DFT code, 3 runs (161 atoms): 232 to 257 s each on one H100.", "DD-r²SCAN relaxation and search for lower states of the perfect supercell, in the DFT code (160 atoms): 50 s on one H100.", "DD-r²SCAN relaxation and search for lower states, in the DFT code, 3 runs (161 atoms): 47 to 58 s each on one H100.", "r²SCAN relaxation and search for lower states of the perfect supercell, in the DFT code (160 atoms): 91 s on 16 vCPUs (AMD EPYC).", "r²SCAN relaxation and search for lower states, in the DFT code, 3 runs (161 atoms): 211 to 605 s each on 16 vCPUs (AMD EPYC 9755, Intel Xeon 6975P-C)."]}